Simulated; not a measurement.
{"series": "The 180° wall on (21-30), an IDB* with a kink every 2½ cells, whose step moves those kinks, in AlN, with B in place of Al, neutral, at (0.333, 0.667, 0) of the non-polar parent's cell", "what_changes": "the biaxial strain", "about": "These values are gathered from the members' own records, and the series may have further members that aren't given here. A pair of members is compared in the methods that have both. The methods disagree on it if two put it in opposite orders, each by more than any stated margin, and it's otherwise too close to tell if one is within that margin. Signs are counted likewise. A percentage is null where the mean size is within the margin. Agreement between methods doesn't show that they're right.", "quantities": [{"quantity": "the defect's binding energy to the wall, in eV", "methods_and_checks": ["Plane-wave PAW DFT at 0 K in the DFT code. The structures are r²SCAN+rVV10's, and the other methods are single points on those, scaled to their own lattices. No measured binding energy was found. In cells of 1.5 to 2.25 times the area, those of 54 cases in wurtzites changed on average by 7% of their mean size (one more took another form), three in PbTiO₃ by 27% and nine in HfO₂ by 23%."], "members": [{"member": "−2%", "r²SCAN+rVV10": 0.303, "r²SCAN": 0.307, "PBEsol": 0.287, "LDA": 0.287, "HSE06": 0.31}, {"member": "0%", "r²SCAN+rVV10": 0.217, "r²SCAN": 0.223, "PBEsol": 0.199, "LDA": 0.197, "HSE06": 0.223}, {"member": "+2%", "r²SCAN+rVV10": 0.145, "r²SCAN": 0.153, "PBEsol": 0.125, "LDA": 0.12, "HSE06": 0.149}, {"member": "+4%", "r²SCAN+rVV10": 0.208, "r²SCAN": 0.257, "PBEsol": 0.093, "LDA": 0.083, "HSE06": 0.214}], "agreement": {"margin": 0.02, "all methods": {"on_each_member's_sign": {"agree": 4, "disagree": 0}, "on_each_pair's_order": {"agree": 4, "disagree": 2}}, "r²SCAN against r²SCAN+rVV10": {"on_each_member's_sign": {"agree": 4, "disagree": 0}, "on_each_pair's_order": {"agree": 5, "disagree": 0, "too_close_to_tell": 1}, "mean_difference": 0.0168, "mean_absolute_difference_as_percent_of_the_mean_size": 7.7, "mean_absolute_difference_in_changes_between_members_as_percent_of_their_mean_size": 28.4}, "PBEsol against r²SCAN+rVV10": {"on_each_member's_sign": {"agree": 4, "disagree": 0}, "on_each_pair's_order": {"agree": 4, "disagree": 1, "too_close_to_tell": 1}, "mean_difference": -0.0422, "mean_absolute_difference_as_percent_of_the_mean_size": 19.4, "mean_absolute_difference_in_changes_between_members_as_percent_of_their_mean_size": 61.9}, "LDA against r²SCAN+rVV10": {"on_each_member's_sign": {"agree": 4, "disagree": 0}, "on_each_pair's_order": {"agree": 4, "disagree": 1, "too_close_to_tell": 1}, "mean_difference": -0.0465, "mean_absolute_difference_as_percent_of_the_mean_size": 21.3, "mean_absolute_difference_in_changes_between_members_as_percent_of_their_mean_size": 68.7}, "HSE06 against r²SCAN+rVV10": {"on_each_member's_sign": {"agree": 4, "disagree": 0}, "on_each_pair's_order": {"agree": 5, "disagree": 0, "too_close_to_tell": 1}, "mean_difference": 0.00575, "mean_absolute_difference_as_percent_of_the_mean_size": 2.6, "mean_absolute_difference_in_changes_between_members_as_percent_of_their_mean_size": 1.9}}}, {"quantity": "the barrier of the step through the defect, as the mean of its two directions, less the clean wall's, in eV", "methods_and_checks": ["Plane-wave PAW DFT at 0 K in the DFT code. The structures are r²SCAN+rVV10's, and the other methods are single points on those, scaled to their own lattices. These barriers are for a periodic cell, and none has been checked against a measurement. In AlN eight defects' effects on one changed by 100% of their mean size, on average, in a cell of twice the area."], "members": [{"member": "−2%", "r²SCAN+rVV10": -0.403, "r²SCAN": -0.411, "PBEsol": -0.288, "LDA": -0.286, "HSE06": -0.356}, {"member": "0%", "r²SCAN+rVV10": -0.311, "r²SCAN": -0.318, "PBEsol": -0.21, "LDA": -0.206, "HSE06": -0.267}, {"member": "+2%", "r²SCAN+rVV10": -0.213, "r²SCAN": -0.22, "PBEsol": -0.125, "LDA": -0.12, "HSE06": -0.174}, {"member": "+4%", "r²SCAN+rVV10": 0.006, "r²SCAN": 0.036, "PBEsol": -0.01, "LDA": -0.04, "HSE06": 0.042}], "agreement": {"margin": 0.02, "all methods": {"on_each_member's_sign": {"agree": 3, "disagree": 1}, "on_each_pair's_order": {"agree": 6, "disagree": 0}}, "r²SCAN against r²SCAN+rVV10": {"on_each_member's_sign": {"agree": 3, "disagree": 0, "too_close_to_tell": 1}, "on_each_pair's_order": {"agree": 6, "disagree": 0}, "mean_difference": 0.002, "mean_absolute_difference_as_percent_of_the_mean_size": 5.6, "mean_absolute_difference_in_changes_between_members_as_percent_of_their_mean_size": 8.6}, "PBEsol against r²SCAN+rVV10": {"on_each_member's_sign": {"agree": 3, "disagree": 0, "too_close_to_tell": 1}, "on_each_pair's_order": {"agree": 6, "disagree": 0}, "mean_difference": 0.072, "mean_absolute_difference_as_percent_of_the_mean_size": 34.3, "mean_absolute_difference_in_changes_between_members_as_percent_of_their_mean_size": 30.6}, "LDA against r²SCAN+rVV10": {"on_each_member's_sign": {"agree": 3, "disagree": 0, "too_close_to_tell": 1}, "on_each_pair's_order": {"agree": 6, "disagree": 0}, "mean_difference": 0.0673, "mean_absolute_difference_as_percent_of_the_mean_size": 38.7, "mean_absolute_difference_in_changes_between_members_as_percent_of_their_mean_size": 37.8}, "HSE06 against r²SCAN+rVV10": {"on_each_member's_sign": {"agree": 3, "disagree": 0, "too_close_to_tell": 1}, "on_each_pair's_order": {"agree": 6, "disagree": 0}, "mean_difference": 0.0415, "mean_absolute_difference_as_percent_of_the_mean_size": 17.8, "mean_absolute_difference_in_changes_between_members_as_percent_of_their_mean_size": 2.9}}}, {"quantity": "the highest climb to pass the defect, in the harder direction, less the clean wall's barrier, in eV", "methods_and_checks": ["Plane-wave PAW DFT at 0 K in the DFT code. The structures are r²SCAN+rVV10's, and the other methods are single points on those, scaled to their own lattices. These barriers are for a periodic cell, and none has been checked against a measurement. In AlN eight defects' effects on one changed by 100% of their mean size, on average, in a cell of twice the area."], "members": [{"member": "−2%", "r²SCAN+rVV10": 0.303, "r²SCAN": 0.307, "PBEsol": 0.287, "LDA": 0.287, "HSE06": 0.31}, {"member": "0%", "r²SCAN+rVV10": 0.217, "r²SCAN": 0.223, "PBEsol": 0.2, "LDA": 0.197, "HSE06": 0.223}, {"member": "+2%", "r²SCAN+rVV10": 0.145, "r²SCAN": 0.153, "PBEsol": 0.126, "LDA": 0.121, "HSE06": 0.15}, {"member": "+4%", "r²SCAN+rVV10": 0.208, "r²SCAN": 0.257, "PBEsol": 0.094, "LDA": 0.092, "HSE06": 0.214}], "agreement": {"margin": 0.02, "all methods": {"on_each_member's_sign": {"agree": 4, "disagree": 0}, "on_each_pair's_order": {"agree": 4, "disagree": 2}}, "r²SCAN against r²SCAN+rVV10": {"on_each_member's_sign": {"agree": 4, "disagree": 0}, "on_each_pair's_order": {"agree": 5, "disagree": 0, "too_close_to_tell": 1}, "mean_difference": 0.0168, "mean_absolute_difference_as_percent_of_the_mean_size": 7.7, "mean_absolute_difference_in_changes_between_members_as_percent_of_their_mean_size": 28.4}, "PBEsol against r²SCAN+rVV10": {"on_each_member's_sign": {"agree": 4, "disagree": 0}, "on_each_pair's_order": {"agree": 4, "disagree": 1, "too_close_to_tell": 1}, "mean_difference": -0.0415, "mean_absolute_difference_as_percent_of_the_mean_size": 19.0, "mean_absolute_difference_in_changes_between_members_as_percent_of_their_mean_size": 61.3}, "LDA against r²SCAN+rVV10": {"on_each_member's_sign": {"agree": 4, "disagree": 0}, "on_each_pair's_order": {"agree": 4, "disagree": 1, "too_close_to_tell": 1}, "mean_difference": -0.044, "mean_absolute_difference_as_percent_of_the_mean_size": 20.2, "mean_absolute_difference_in_changes_between_members_as_percent_of_their_mean_size": 62.9}, "HSE06 against r²SCAN+rVV10": {"on_each_member's_sign": {"agree": 4, "disagree": 0}, "on_each_pair's_order": {"agree": 5, "disagree": 0, "too_close_to_tell": 1}, "mean_difference": 0.006, "mean_absolute_difference_as_percent_of_the_mean_size": 2.7, "mean_absolute_difference_in_changes_between_members_as_percent_of_their_mean_size": 1.2}}}]}